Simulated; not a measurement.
{"series": "Competing phases: perovskite CaTiO₃ with 2 La for Ca in 8 formula units, made neutral, with its cations in a quasi-random order, stress-free", "what_changes": "what makes it neutral", "about": "These values are gathered from the members' own records, and the series may have further members that aren't given here. A pair of members is compared in the methods that have both. The methods disagree on it if two put it in opposite orders, each by more than any stated margin, and it's otherwise too close to tell if one is within that margin. Signs are counted likewise. A percentage is null where the mean size is within the margin. Agreement between methods doesn't show that they're right.", "quantities": [{"quantity": "its energy over the compounds into which it could split, in meV per formula unit", "methods_and_checks": ["DFT in VASP at 0 K, in small ordered cells, from structures that the learned potential PET-MAD proposed. Each functional has its own relaxations, but for HSE06, which is on the r²SCAN+rVV10 structures. For such cells it has no check against measurements. A doped cell is one arrangement in one shape of cell, either of which can decide the sign of a change."], "members": [{"member": "2 Al for Ti", "note": "As the cell repeats, its added La and Al atoms form endless rows of sites under 4 Å apart. ", "r²SCAN+rVV10": 55.7, "PBEsol": 44.0, "LDA": 55.8, "HSE06": 42.3}, {"member": "2 Ga for Ti", "note": "As the cell repeats, its added La and Ga atoms form endless rows of sites under 4 Å apart. ", "r²SCAN+rVV10": 31.9, "PBEsol": 17.8, "LDA": 26.3, "HSE06": 17.7}, {"member": "2 Sc for Ti", "note": "As the cell repeats, its added La and Sc atoms form endless rows of sites under 4 Å apart. ", "r²SCAN+rVV10": 70.5, "PBEsol": 57.5, "LDA": 69.7, "HSE06": 61.7}], "agreement": {"margin": 1.5, "all methods": {"on_each_member's_sign": {"agree": 3, "disagree": 0}, "on_each_pair's_order": {"agree": 3, "disagree": 0}}, "PBEsol against r²SCAN+rVV10": {"on_each_member's_sign": {"agree": 3, "disagree": 0}, "on_each_pair's_order": {"agree": 3, "disagree": 0}, "mean_difference": -12.9, "mean_absolute_difference_as_percent_of_the_mean_size": 24.5, "mean_absolute_difference_in_changes_between_members_as_percent_of_their_mean_size": 6.2}, "LDA against r²SCAN+rVV10": {"on_each_member's_sign": {"agree": 3, "disagree": 0}, "on_each_pair's_order": {"agree": 3, "disagree": 0}, "mean_difference": -2.1, "mean_absolute_difference_as_percent_of_the_mean_size": 4.1, "mean_absolute_difference_in_changes_between_members_as_percent_of_their_mean_size": 14.8}, "HSE06 against r²SCAN+rVV10": {"on_each_member's_sign": {"agree": 3, "disagree": 0}, "on_each_pair's_order": {"agree": 3, "disagree": 0}, "mean_difference": -12.1, "mean_absolute_difference_as_percent_of_the_mean_size": 23.0, "mean_absolute_difference_in_changes_between_members_as_percent_of_their_mean_size": 14.0}}}]}